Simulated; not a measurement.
{"reaction": "Ru(acac)2(CO)2 + HCl → Ru(acac)Cl(CO)2 + Hacac", "what": "Protolysis in the gas: the Cl of HCl takes the place of acac on Ru, and that leaves with its H.", "abbreviations": {"Hacac": "acetylacetone (enol), C5H8O2", "acac": "acetylacetonate, C5H7O2"}, "about": "One reaction of two uncharged molecules in the gas. The first is a precursor for atomic layer or chemical vapour deposition, a fragment of one or the product of its earlier exchanges, and the other a co-reactant, etchant, by-product or radical that it may meet. Such reactions run where doses overlap, and are only analogues of those on a surface. The reaction was listed by rule, so the same pair may react faster in another way, and its molecules may never have been made. Each is taken as a monomer, though some, such as BH3 and many of Al's, dimerise. Formulas show which atoms are joined, and no multiple bonds.", "method": {"program": "PySCF 2.15.1, in Gaussian basis sets with density fitting. Elements beyond Kr have scalar-relativistic core potentials, and lighter ones no relativity.", "search": "The learned potential OrbMol-v2 searched each molecule's shapes, conformers and spins. It sought the path from random guesses with the bonds half made, and by drawing the free molecules together, and followed each saddle down on both sides. Isomers of one complex are taken to interconvert freely.", "structures": "The lowest few forms of each molecule and the lowest path's saddles were relaxed in ωB97X-D3(BJ), in def2-TZVP with def2-SVP on C and H. So were that path's intermediates, and the reactants' complex and the deepest one where the potential binds them by over 34 kJ/mol, in one whole spin. That functional also gave the harmonic vibrations (by finite differences), the dipoles, the Mayer bond orders and the Hirshfeld charges, whose free atoms are spherical, spin-restricted Hartree–Fock ones. A structure that is marked as repeated is ωB97X-V's instead, as are its vibrations.", "energies": "Single points on those structures in def2-TZVPD, with no counterpoise correction. ωB97M-V is the main method, and each molecule has the spin that is lowest in it. Open shells are unrestricted, and so is a singlet saddle, pair's complex or molecule with a partly filled d shell, where ωB97X-D3(BJ) finds that lower. Those states were tested for stability only in that functional, from which the others start. The d⁰ molecules of Cr, Ru and Os were tested too, unless a doubt says otherwise, but are taken as open shells only where all four functionals prefer that by 8 kJ/mol or more, since exact exchange favours it. Other singlet molecules are restricted and untested. r²SCAN has no exact exchange, and usually puts barriers too low. Spin–orbit coupling is left out, but for the levels of free O, OH and halogen atoms, which are from separate first-order PBE0 runs in our DFT code.", "thermal_terms": "Ideal gases at 1 bar, of rigid rotors with unscaled harmonic vibrations, each in one conformer. The entropy of modes under about 100 cm⁻¹ is damped by Grimme's formula. All the methods share these terms.", "rates": "Transition-state theory from the free reactants over each saddle, with Eckart's tunnelling. That is in series with their meeting, as hard spheres 5 Å across, and with the products' parting, by detailed balance with such a meeting (or for a single product, with its falling apart at kT/h). They're forward rates, in the limit of high pressure, with any complex in a steady state. An error of 10 kJ/mol changes one eightfold at 300 °C. The shared entropies' error can be tenfold too, and isn't in the spread."}, "known_errors": ["Against measurements on small molecules, ωB97M-V missed three of our five marks. Its reaction enthalpies are off by 7 kJ/mol on average (8%) in 27 cases with no transition metal, which passed, and by 20 (24%) in 14 with one, which missed. Its 16 rates of abstraction are off threefold on average, which passed. Its 12 other rates are off twentyfold, and their changes between like cases by 106%, which missed. The worst are its only two of transition metals: Ti(NMe2)4 with NH3 is ten million times too slow, for no known reason, and Fe(CO)4 with H2, which changes spin, 20,000 times too fast. Its 20 activation energies are off by 7 kJ/mol (42%), which missed. In that order CCSD(T), which lacks that Ti case, is off by 6%, 16%, elevenfold, eightfold and 21%. Four more cases have no calculated rate. Nearly all the rates are of silanes and germanes, and none is of Mo, W, Ru, Rh or Ir, nor of an exchange between centres, a silylation, an addition to an oxo or a transfer of O.", "In 47 random cases with a rate, most of them small, a separate search from other random starts gave one over ten times higher in 1 (2%), by 300,000 times, and over ten times lower in 2.", "DFT refines only the potential's lowest saddle for a stage, unless that fails. "], "molecules": {"Ru(acac)2(CO)2": {"spin": "singlet", "reacting_bonds": ["Ru–O 2.05 Å, order 0.52; summed over that group's 2 donor atoms, 0.96"], "charges_e": ["Ru +0.45"], "dipole_D": 2.99, "symmetry_number": 2}, "HCl": {"spin": "singlet", "reacting_bonds": ["H–Cl 1.28 Å, order 0.99"], "dipole_D": 1.26, "symmetry_number": 1}, "Ru(acac)Cl(CO)2": {"spin": "singlet", "reacting_bonds": ["Ru–Cl 2.31 Å, order 1.01"], "charges_e": ["Ru +0.46"], "dipole_D": 6.25, "symmetry_number": 1}, "Hacac": {"spin": "singlet", "reacting_bonds": ["H–O 1.01 Å, order 0.86"], "dipole_D": 3.23, "symmetry_number": 1}}, "reaction_enthalpy_at_298_K_kJ_mol": {"ωB97M-V": 68.5, "PW6B95-D3(BJ)": 57.3, "PBE0-D3(BJ)": 50.1, "r²SCAN-D4": 67.6, "range": "18.4 kJ/mol, 30% of their mean size", "signs": "agree"}, "of_which_zero_point_kJ_mol": 9.1, "reaction_entropy_at_298_K_J_mol_K": 64.0, "ωB97M-V_reaction_free_energy_at_1_bar_kJ_mol": {"100 °C": 44.0, "200 °C": 36.9, "300 °C": 29.9, "400 °C": 23.0}, "paths": [{"whole_spin": "singlet", "tries": 176, "path": "The lowest found. A lower one may exist.", "stages": [{"repeated": "So it was repeated in ωB97X-V, which gave any structure and vibrations here. ", "saddle_between": "the reactants' complex and the products' complex, by descents on the potential, whose saddle is like this one", "imaginary_mode_cm-1": "158i", "enthalpy_over_the_free_reactants_at_298_K_kJ_mol": {"ωB97M-V": 67.2, "PW6B95-D3(BJ)": 67.0, "PBE0-D3(BJ)": 65.1, "r²SCAN-D4": 70.7, "range": "5.6 kJ/mol, 8% of their mean size", "signs": "agree"}, "of_which_zero_point_kJ_mol": 6.9, "entropy_at_298_K_J_mol_K": -144.2, "parting": ["Ru–O 2.17 Å, order 0.30; summed over that group's 2 donor atoms, 0.44", "H–Cl 1.78 Å, order 0.32"], "forming": ["Ru–Cl 3.09 Å, order 0.32", "H–O 1.04 Å, order 0.71"], "charge_on_the_first_reactants_atoms_e": 0.32, "structure_Å": "Ru 0.00 0.00 0.00; C 1.45 1.60 3.89; H 0.77 1.73 4.75; H 2.19 2.42 3.92; H 1.98 0.64 3.97; C 0.69 1.67 2.58; O 1.05 0.89 1.67; C -0.38 2.63 2.47; H -0.75 3.10 3.39; C -0.93 2.98 1.27; C -2.15 3.84 1.13; H -1.93 4.72 0.50; H -2.54 4.16 2.10; H -2.93 3.25 0.60; O -0.36 2.57 0.16; C 1.31 -3.37 2.26; H 0.93 -3.87 3.17; H 1.38 -4.10 1.44; H 2.32 -2.99 2.46; C 0.43 -2.23 1.83; O 0.85 -1.64 0.78; C -0.73 -1.92 2.57; H -0.93 -2.54 3.44; C -1.66 -0.91 2.27; C -2.87 -0.72 3.14; H -2.87 0.32 3.52; H -3.78 -0.84 2.53; H -2.90 -1.42 3.99; O -1.58 -0.10 1.29; C 1.48 0.25 -1.16; O 2.38 0.41 -1.84; C -0.89 -1.03 -1.29; O -1.41 -1.74 -2.01; Cl -1.77 1.58 -1.98; H -0.98 2.51 -0.68"}], "lowest_complexes_found": [{"what": "the products' complex", "enthalpy_over_the_free_reactants_at_298_K_kJ_mol": {"ωB97M-V": -43.7, "PW6B95-D3(BJ)": -42.0, "PBE0-D3(BJ)": -46.9, "r²SCAN-D4": -40.4, "range": "6.5 kJ/mol, 15% of their mean size", "signs": "agree"}, "entropy_at_298_K_J_mol_K": -132.5, "parting": ["Ru–O 2.16 Å, order 0.19", "H–Cl 4.32 Å, order 0.00"], "forming": ["Ru–Cl 2.36 Å, order 0.94", "H–O 1.00 Å, order 0.90"], "charge_on_the_first_reactants_atoms_e": 0.21}, {"what": "the reactants' complex", "enthalpy_over_the_free_reactants_at_298_K_kJ_mol": {"ωB97M-V": -32.7, "PW6B95-D3(BJ)": -30.4, "PBE0-D3(BJ)": -34.8, "r²SCAN-D4": -33.3, "range": "4.4 kJ/mol, 13% of their mean size", "signs": "agree"}, "entropy_at_298_K_J_mol_K": -130.1, "parting": ["Ru–O 2.05 Å, order 0.51; summed over that group's 2 donor atoms, 0.86", "H–Cl 1.31 Å, order 0.91"], "forming": ["Ru–Cl 4.47 Å, order 0.00", "H–O 1.77 Å, order 0.04"], "charge_on_the_first_reactants_atoms_e": 0.08}]}], "rates": {"°C": [100, 200, 300, 400], "log10_rate_constant_cm3_per_molecule_and_s": {"ωB97M-V": [-23.4, -21.3, -19.9, -18.9], "PW6B95-D3(BJ)": [-23.4, -21.2, -19.8, -18.8], "PBE0-D3(BJ)": [-23.1, -21.0, -19.7, -18.7], "r²SCAN-D4": [-23.9, -21.6, -20.2, -19.1], "range": [0.8, 0.6, 0.5, 0.4]}, "ωB97M-V_log10_chance_per_collision": [-14.0, -11.9, -10.5, -9.6], "ωB97M-V_limited_at_300_°C_by": "a saddle", "ωB97M-V_tunnelling_factor_at_the_highest_saddle": [1.0, 1.0, 1.0, 1.0]}, "run_times": ["search over shapes, conformers and spins, with the learned potential OrbMol-v2 (33 atoms): 311 s on 16 vCPUs (AMD EPYC).", "ωB97X-D3(BJ) relaxations and vibrations, and single points in four functionals, in PySCF (33 atoms): 7,561 s on 32 vCPUs (AMD EPYC).", "search over shapes, conformers and spins, with the learned potential OrbMol-v2, 3 runs (2 to 20 atoms): 10 to 197 s each on 4 vCPUs (AMD EPYC).", "ωB97X-D3(BJ) relaxations and vibrations, and single points in four functionals, in PySCF (2 atoms): 8 s on 4 vCPUs (AMD EPYC).", "ωB97X-D3(BJ) relaxations and vibrations, and single points in four functionals, in PySCF (20 atoms): 5,301 s on 16 vCPUs (Intel Xeon).", "ωB97X-D3(BJ) relaxations and vibrations, and single points in four functionals, in PySCF (15 atoms): 399 s on 8 vCPUs (AMD EPYC).", "search for a reaction's path, with the learned potential OrbMol-v2, 2 runs (35 atoms): 1,839 to 1,889 s each on 16 vCPUs (AMD EPYC).", "ωB97X-D3(BJ) saddle search and vibrations, and single points in four functionals, in PySCF (35 atoms): 9,571 s on 32 vCPUs (Intel Xeon).", "ωB97X-V saddle search and vibrations, and single points in four functionals, in PySCF (35 atoms): 13,656 s on 32 vCPUs (AMD EPYC).", "ωB97X-D3(BJ) relaxation of a complex, its vibrations, and single points in four functionals, in PySCF, 2 runs (35 atoms): 11,398 to 11,798 s each on 32 vCPUs (AMD EPYC, Intel Xeon)."]}